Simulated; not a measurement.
{"series": "Diffusion of Zr in place of Si, with one Si vacancy, along grain boundaries of WSi2 (C11b)", "what_changes": "the boundary", "about": "These values are gathered from the members' own records, and the series may have further members that aren't given here. A pair of members is compared in the methods that have both. The methods disagree on it if two put it in opposite orders, each by more than any stated margin, and it's otherwise too close to tell if one is within that margin. Signs are counted likewise. A percentage is null where the mean size is within the margin. Agreement between methods doesn't show that they're right.", "quantities": [{"quantity": "migration barrier in the easiest direction, in eV", "methods_and_checks": ["r²SCAN forms and saddles in the DFT code, from a learned potential's search, with the other methods as single points on those structures, scaled to their own lattices. They're at 0 K, with one defect in a small periodic cell. Each migration barrier counts from the lowest state in its own cell, so a boundary that binds the mover can have a higher one than the crystal and still carry more. A migration barrier leaves out the cost of forming the defect. Antisites weren't sought beside a guest, while one of the host's own defects stands for any small group that was found with that atom less or more. Too few measurements could be compared to pass or fail our migration barriers in conducting compounds. The mean error of r²SCAN was 1.56 eV for 3 loosely measured activation energies of guests in films of TiN (205% of their size, with all of ours too high). Such measurements disagree widely, and a film may have open gaps between its grains."], "members": [{"member": "(211) twin boundary", "r²SCAN": 3.93, "PBEsol": 3.81, "RPBE": 3.63}, {"member": "(112)[1-10] symmetric tilt boundary", "note": "For Zr in place of Si, with one Si vacancy, at the boundary: its highest hop along [1-10] moves 3 atoms at once, by 7.0 Å in all, in a cell only 9.1 Å wide, so its barrier may depend on that width.", "r²SCAN": 3.09, "PBEsol": 3.12, "RPBE": 2.93}, {"member": "(114)[1-10] symmetric tilt boundary", "r²SCAN": 3.9, "PBEsol": 3.68, "RPBE": 3.5}], "agreement": {"margin": 0.05, "all methods": {"on_each_member's_sign": {"agree": 3, "disagree": 0}, "on_each_pair's_order": {"agree": 2, "disagree": 0, "too_close_to_tell": 1}}, "PBEsol against r²SCAN": {"on_each_member's_sign": {"agree": 3, "disagree": 0}, "on_each_pair's_order": {"agree": 2, "disagree": 0, "too_close_to_tell": 1}, "mean_difference": -0.103, "mean_absolute_difference_as_percent_of_the_mean_size": 3.4, "mean_absolute_difference_in_changes_between_members_as_percent_of_their_mean_size": 29.8}, "RPBE against r²SCAN": {"on_each_member's_sign": {"agree": 3, "disagree": 0}, "on_each_pair's_order": {"agree": 2, "disagree": 0, "too_close_to_tell": 1}, "mean_difference": -0.287, "mean_absolute_difference_as_percent_of_the_mean_size": 7.9, "mean_absolute_difference_in_changes_between_members_as_percent_of_their_mean_size": 28.6}}}, {"quantity": "segregation energy of the lowest state, in eV (negative where it's bound)", "methods_and_checks": [{"for": ["(211) twin boundary", "(114)[1-10] symmetric tilt boundary"], "about": "r²SCAN forms and saddles in the DFT code, from a learned potential's search, with the other methods as single points on those structures, scaled to their own lattices. They're at 0 K, with one defect in a small periodic cell. Each migration barrier counts from the lowest state in its own cell, so a boundary that binds the mover can have a higher one than the crystal and still carry more. A migration barrier leaves out the cost of forming the defect. Antisites weren't sought beside a guest, while one of the host's own defects stands for any small group that was found with that atom less or more. Too few measurements could be compared to pass or fail our migration barriers in conducting compounds. The mean error of r²SCAN was 1.56 eV for 3 loosely measured activation energies of guests in films of TiN (205% of their size, with all of ours too high). Such measurements disagree widely, and a film may have open gaps between its grains. The perfect crystal's energy, from which a segregation energy counts, is corrected to a cell of 432 sites, by a method's own change there, or else by that of r²SCAN (or RPBE, for RPBE+D4). In MoSi2 and WSi2 a defect's energy can converge slowly with the cell's size. So a weak binding's sign may differ at a lower coverage. "}, {"for": ["(112)[1-10] symmetric tilt boundary"], "about": "r²SCAN forms and saddles in the DFT code, from a learned potential's search, with the other methods as single points on those structures, scaled to their own lattices. They're at 0 K, with one defect in a small periodic cell. Each migration barrier counts from the lowest state in its own cell, so a boundary that binds the mover can have a higher one than the crystal and still carry more. A migration barrier leaves out the cost of forming the defect. Antisites weren't sought beside a guest, while one of the host's own defects stands for any small group that was found with that atom less or more. Too few measurements could be compared to pass or fail our migration barriers in conducting compounds. The mean error of r²SCAN was 1.56 eV for 3 loosely measured activation energies of guests in films of TiN (205% of their size, with all of ours too high). Such measurements disagree widely, and a film may have open gaps between its grains. In MoSi2 and WSi2 a defect's energy can converge slowly with the cell's size. So a weak binding's sign may differ at a lower coverage. For Si sites at this twin the two cells' errors mostly cancel, so the perfect crystal's usual cell is kept. "}], "members": [{"member": "(211) twin boundary", "r²SCAN": -2.77, "PBEsol": -2.66, "RPBE": -2.41}, {"member": "(112)[1-10] symmetric tilt boundary", "note": "For Zr in place of Si, with one Si vacancy, at the boundary: its highest hop along [1-10] moves 3 atoms at once, by 7.0 Å in all, in a cell only 9.1 Å wide, so its barrier may depend on that width.", "r²SCAN": -3.43, "PBEsol": -3.48, "RPBE": -3.14}, {"member": "(114)[1-10] symmetric tilt boundary", "r²SCAN": -4.15, "PBEsol": -3.99, "RPBE": -3.63}], "agreement": {"margin": 0.05, "all methods": {"on_each_member's_sign": {"agree": 3, "disagree": 0}, "on_each_pair's_order": {"agree": 3, "disagree": 0}}, "PBEsol against r²SCAN": {"on_each_member's_sign": {"agree": 3, "disagree": 0}, "on_each_pair's_order": {"agree": 3, "disagree": 0}, "mean_difference": 0.0733, "mean_absolute_difference_as_percent_of_the_mean_size": 3.1, "mean_absolute_difference_in_changes_between_members_as_percent_of_their_mean_size": 15.2}, "RPBE against r²SCAN": {"on_each_member's_sign": {"agree": 3, "disagree": 0}, "on_each_pair's_order": {"agree": 3, "disagree": 0}, "mean_difference": 0.39, "mean_absolute_difference_as_percent_of_the_mean_size": 11.3, "mean_absolute_difference_in_changes_between_members_as_percent_of_their_mean_size": 16.7}}}, {"quantity": "migration barrier in the easiest direction less the perfect crystal's, in eV", "methods_and_checks": ["r²SCAN forms and saddles in the DFT code, from a learned potential's search, with the other methods as single points on those structures, scaled to their own lattices. They're at 0 K, with one defect in a small periodic cell. Each migration barrier counts from the lowest state in its own cell, so a boundary that binds the mover can have a higher one than the crystal and still carry more. A migration barrier leaves out the cost of forming the defect. Antisites weren't sought beside a guest, while one of the host's own defects stands for any small group that was found with that atom less or more. Too few measurements could be compared to pass or fail our migration barriers in conducting compounds. The mean error of r²SCAN was 1.56 eV for 3 loosely measured activation energies of guests in films of TiN (205% of their size, with all of ours too high). Such measurements disagree widely, and a film may have open gaps between its grains."], "members": [{"member": "(211) twin boundary", "r²SCAN": 2.17, "PBEsol": 2.09, "RPBE": 1.98}, {"member": "(112)[1-10] symmetric tilt boundary", "note": "For Zr in place of Si, with one Si vacancy, at the boundary: its highest hop along [1-10] moves 3 atoms at once, by 7.0 Å in all, in a cell only 9.1 Å wide, so its barrier may depend on that width.", "r²SCAN": 1.32, "PBEsol": 1.39, "RPBE": 1.28}, {"member": "(114)[1-10] symmetric tilt boundary", "r²SCAN": 2.14, "PBEsol": 1.96, "RPBE": 1.85}], "agreement": {"margin": 0.05, "all methods": {"on_each_member's_sign": {"agree": 3, "disagree": 0}, "on_each_pair's_order": {"agree": 2, "disagree": 0, "too_close_to_tell": 1}}, "PBEsol against r²SCAN": {"on_each_member's_sign": {"agree": 3, "disagree": 0}, "on_each_pair's_order": {"agree": 2, "disagree": 0, "too_close_to_tell": 1}, "mean_difference": -0.0633, "mean_absolute_difference_as_percent_of_the_mean_size": 5.9, "mean_absolute_difference_in_changes_between_members_as_percent_of_their_mean_size": 29.4}, "RPBE against r²SCAN": {"on_each_member's_sign": {"agree": 3, "disagree": 0}, "on_each_pair's_order": {"agree": 2, "disagree": 0, "too_close_to_tell": 1}, "mean_difference": -0.173, "mean_absolute_difference_as_percent_of_the_mean_size": 9.2, "mean_absolute_difference_in_changes_between_members_as_percent_of_their_mean_size": 29.4}}}, {"quantity": "activation energy of that mover's dilute flux in the easiest direction less the perfect crystal's, in eV (with the segregation energy counted)", "methods_and_checks": [{"for": ["(112)[1-10] symmetric tilt boundary"], "about": "r²SCAN forms and saddles in the DFT code, from a learned potential's search, with the other methods as single points on those structures, scaled to their own lattices. They're at 0 K, with one defect in a small periodic cell. Each migration barrier counts from the lowest state in its own cell, so a boundary that binds the mover can have a higher one than the crystal and still carry more. A migration barrier leaves out the cost of forming the defect. Antisites weren't sought beside a guest, while one of the host's own defects stands for any small group that was found with that atom less or more. Too few measurements could be compared to pass or fail our migration barriers in conducting compounds. The mean error of r²SCAN was 1.56 eV for 3 loosely measured activation energies of guests in films of TiN (205% of their size, with all of ours too high). Such measurements disagree widely, and a film may have open gaps between its grains. In MoSi2 and WSi2 a defect's energy can converge slowly with the cell's size. So a weak binding's sign may differ at a lower coverage. For Si sites at this twin the two cells' errors mostly cancel, so the perfect crystal's usual cell is kept. "}, {"for": ["(114)[1-10] symmetric tilt boundary"], "about": "r²SCAN forms and saddles in the DFT code, from a learned potential's search, with the other methods as single points on those structures, scaled to their own lattices. They're at 0 K, with one defect in a small periodic cell. Each migration barrier counts from the lowest state in its own cell, so a boundary that binds the mover can have a higher one than the crystal and still carry more. A migration barrier leaves out the cost of forming the defect. Antisites weren't sought beside a guest, while one of the host's own defects stands for any small group that was found with that atom less or more. Too few measurements could be compared to pass or fail our migration barriers in conducting compounds. The mean error of r²SCAN was 1.56 eV for 3 loosely measured activation energies of guests in films of TiN (205% of their size, with all of ours too high). Such measurements disagree widely, and a film may have open gaps between its grains. The perfect crystal's energy, from which a segregation energy counts, is corrected to a cell of 432 sites, by a method's own change there, or else by that of r²SCAN (or RPBE, for RPBE+D4). In MoSi2 and WSi2 a defect's energy can converge slowly with the cell's size. So a weak binding's sign may differ at a lower coverage. "}], "members": [{"member": "(112)[1-10] symmetric tilt boundary", "note": "For Zr in place of Si, with one Si vacancy, at the boundary: its highest hop along [1-10] moves 3 atoms at once, by 7.0 Å in all, in a cell only 9.1 Å wide, so its barrier may depend on that width.", "r²SCAN": -2.11, "PBEsol": -2.09, "RPBE": -1.87}, {"member": "(114)[1-10] symmetric tilt boundary", "r²SCAN": -2.01, "PBEsol": -2.03, "RPBE": -1.78}], "agreement": {"margin": 0.05, "all methods": {"on_each_member's_sign": {"agree": 2, "disagree": 0}, "on_each_pair's_order": {"agree": 1, "disagree": 0}}, "PBEsol against r²SCAN": {"on_each_member's_sign": {"agree": 2, "disagree": 0}, "on_each_pair's_order": {"agree": 1, "disagree": 0}, "mean_difference": 0.0, "mean_absolute_difference_as_percent_of_the_mean_size": 1.0, "mean_absolute_difference_in_changes_between_members_as_percent_of_their_mean_size": 40.0}, "RPBE against r²SCAN": {"on_each_member's_sign": {"agree": 2, "disagree": 0}, "on_each_pair's_order": {"agree": 1, "disagree": 0}, "mean_difference": 0.235, "mean_absolute_difference_as_percent_of_the_mean_size": 11.4, "mean_absolute_difference_in_changes_between_members_as_percent_of_their_mean_size": 10.0}}}]}